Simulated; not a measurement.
{"formula": "FrAlP2S7", "space_group": "C2", "property": "effective masses", "method": {"name": "r²SCAN+rVV10 without spin–orbit coupling or phonons, as the bare bands' conductivity masses, averaged over each edge's carriers at 300 K", "program": "The DFT code and BoltzTraP2 26.3.1"}, "notes": ["A carrier's mass is the harmonic mean over directions.", "The distance to the next band is the least at one k-point, among the states within 0.1 eV of the edge.", "Coordinates of k are in the reciprocal axes of the conventional cell.", "The remaining notes are on the crystal's structure and ground state.", "Nearly all the compounds of Fr from which the hull is built are copies of like elements' compounds, so a missing competing phase is likelier than usual.", "The gap in r²SCAN+rVV10 is typically 20 to 30% too narrow, by our tests."], "caution": "Some of these results are doubtful; see the notes after them.", "values": {"electron_mass_mₑ": 1.4, "electron_masses_by_direction_mₑ": {"at 15° from the normal to the bc plane": 0.73, "at 15° from c": 2.7, "along b": 3.0}, "electron_density_of_states_mass_mₑ": 4.5, "effective_density_of_conduction_states_at_300_K_per_cm3": 2.4e+20, "conduction_bottom_at": "near k = (0.22, 0.57, −0.23)", "distance_to_the_next_conduction_band_eV": 0.2, "hole_mass_mₑ": 3.1, "hole_masses_by_direction_mₑ": {"along b": 2.8, "at 19° from a": 2.9, "at 19° from the normal to the ab plane": 3.6}, "hole_density_of_states_mass_mₑ": 4.2, "effective_density_of_valence_states_at_300_K_per_cm3": 2.1e+20, "valence_top_at": "Γ", "distance_to_the_next_valence_band_eV": 0.16}, "structure": {"cell": {"a": 8.601, "b": 9.525, "c": 6.883, "beta": 97.34}, "sites": [["Fr", "2a", 0, 0, 0], ["Al", "2b", 0, 0.5861, 0.5], ["P", "4c", 0.2001, 0.2359, 0.5721], ["S", "2b", 0, 0.1024, 0.5], ["S", "4c", 0.1377, 0.4093, 0.7118], ["S", "4c", 0.1591, 0.6132, 0.2391], ["S", "4c", 0.1845, 0.758, 0.6637]], "relaxed_in": "r²SCAN+rVV10", "starting_structure": "a guess, made by putting other elements into a known structure and scaling its cell"}, "ground_state": {"method": "r²SCAN+rVV10", "program": "dft", "energy_above_hull_meV_per_atom": 0, "magnetic_order": "none"}, "notes_on_the_results": {"on_the_method": {"known_error": "We have no test on bands as narrow as its holes', whose masses depend strongly on the functional, and whose real carriers often hop as small polarons, while in our tests the electrons' masses of 12 semiconductors were 8% off HSE06's."}}, "run_times": {"this_property": ["r²SCAN+rVV10 single point with band energies, 5 runs (11 atoms, 36 k-points): from 15 s (bands at 56 k-points) to 46 s (bands at 320 k-points) on 16 vCPUs (Intel Xeon), summing to 2.8 min.", "r²SCAN+rVV10 single point with band energies, 2 runs (11 atoms, 36 k-points): 35 s (bands at 1 k-point) and 36 s (bands at 5 k-points) on 4 vCPUs (Intel Xeon).", "BoltzTraP2, band interpolation and Boltzmann transport (11 atoms, 6 bands, 571 irreducible k-points): 19 s on 4 vCPUs (AMD EPYC).", "Together these used 51 vCPU-minutes."]}}